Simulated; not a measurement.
{"series": "Thermal ALD on θ-CuAl₂(101) with Al(CH3)2Cl and then H2", "what_changes": "the metal's precursor", "about": "These values are gathered from the members' own records, and the series may have further members that aren't given here. A pair of members is compared in the methods that have both. The methods disagree on it if two put it in opposite orders, each by more than any stated margin, and it's otherwise too close to tell if one is within that margin. Signs are counted likewise. A percentage is null where the mean size is within the margin. Agreement between methods doesn't show that they're right.", "quantities": [{"quantity": "the lowest temperature at which the film grows, limited or not, in K", "methods_and_checks": ["Our own mean-field simulations of thermal ALD on one face of the film, every 25 °C from 50 to 650 °C, with rate constants from plane-wave DFT: rev-vdW-DF2's structures and vibrations, and each functional's single points. Doses are 10 Pa of the precursor for 2 s and 100 Pa of each co-reactant for 10 s. optB88-vdW is close kin to rev-vdW-DF2, and RPBE has no dispersion, which can give a molecule a false barrier to landing. The model has only the film's own surface and buries free carbon only where a quantity says so, so it can miss the decomposition that ends a real window. It assumes that by-products never return, so that an uphill cycle can run, that a dose of Si or B limits itself, and that just one layer of a compound film can react in a cycle, and mixes freely. It also assumes that H and a co-reactant's own species don't crowd the precursor's, though in DFT's layers they do. Many windows rest on that, so a note gives rev-vdW-DF2's value with shared crowding where it differs. Each cycle has its own list of steps, whose choice can change a carbon-bearing precursor's growth hundreds of times, and decide whether there is any. A full layer can jam, since a step's products need their whole size in it, which can give a false lack of growth. Growth can be very sensitive to those sizes: making one residue 7% smaller cut one cycle's a hundredfold, and giving fragments that differ only in H their own sizes, in place of one, moved some onsets by over 200 K, in several functionals alike. Growth counts as the film's where it's near its composition, the precursor doesn't go on depositing with its residues, and no one foreign solid stays favoured, with over one atom a nm² of its foreign elements on the face, through all the doses (in unlimited growth, the precursor's) of the last cycle, or of most of the last ones where they swing. One usually is after some dose, so a real film may be impure. Growth doesn't count as self-limited where a longer dose of the precursor, or of a co-reactant with Al or Zn, was found to raise the deposit steeply, to several layers. All four functionals put every checked deposition from a halide, a carbonyl or RuO4 too far uphill, by about half of its enthalpy's mean size, so a lack of growth, or etching, may be false even where they agree. This model missed our pass mark against published processes (70% of each outcome right, and temperatures within 50 K, better than guessing their median and 75% in order). So did an earlier version, whose cases guided its changes. It ran at its own doses, on flat faces, and is fitted to no case, but wasn't built blind to any. Growth counted, self-limited or not, at any temperature that the paper tried, unless one foreign solid stayed favoured. The figures are rev-vdW-DF2's. Its new cases are too few for a pass. Of 6 processes that grew the metal, it grew it in 3, but all of those are just old cases with one more dose. In 6 that grew an oxide or a nitride, it grew no metal, but nothing else either. For 7 precursors, its temperatures of decomposition were a mean 219 K from the published ones (42% of the absolute temperature; +162 K with its sign), or 120 K (23%; +40 K) if their carbon can become graphite, against 85 K for guessing their median. Many of the published ones are only upper bounds, and one is disputed. On the old cases, which are no test of the changes, it grew the metal in 19 of the 24 that did (RPBE in 4, and rev-vdW-DF2 in 2 if every adsorbate crowds every other), and wrongly in 3 of the 11 that didn't. It was off by 78 K (16%; +58 K) in 18 lowest reported temperatures of growth, against 47 K for guessing, and by 267 K (50%; +255 K) in 8 of decomposition, or 126 K (24%; +37 K) with graphite, against 86 K. Temperatures outside 50 to 650 °C count as those ends, and without graphite 9 of the 15 precursors didn't decompose below 650 °C. Most of the processes that grew the metal burn the ligands of Ru, Rh or Ir, and none confirms the model's growth from a chloride, or of a silicide or an aluminide. The model also missed our pass mark on published processes for Co, Cu, Ni, Pt, W and four nitrides, with no silicide or aluminide among them. They were listed beforehand, but the model was then changed after runs on closely related cycles, and a few weren't calculated. In rev-vdW-DF2 it grew the metal in 13 of 15 that did (7 if every adsorbate crowds every other, and 4 in RPBE), though two of those were only a Cu precursor's own decomposition. The count stayed at 13 until more of nitrogen's steps were added, which made it 14, but that came after these results had been seen, so the gain is no test. It grew the metal in just 2 of 12 more that had been set aside as poorer tests. It grew a conducting nitride in 2 of 10 that did, and only from 450 °C. Of 28 that gave an oxide, another nitride or nothing, it wrongly grew the conductor in 11 (4 with that crowding), and nothing in 14. With O₂ or O₃ as the only co-reactant, all 12 processes of Co, Cu, Ni and W really gave oxides, but it gave the metal in 7. It was off by a mean 122 K (23% of the absolute temperature; +89 K with its sign) in 11 lowest reported temperatures of growth, most of all on the nitrides, against 79 K for guessing their median. In 11 temperatures of decomposition, many only bounds and none on Cu or Ni, it was off by 264 K (51%; +264 K), or 135 K (26%; +84 K) with graphite, against 66 K. Those figures count as 650 °C the 2 that didn't grow below that, and the 7 that didn't decompose (1 with graphite)."], "members": [{"member": "Cu(P(CH3)3)(acac)", "note": "None up to 923 K in rev-vdW-DF2, r²SCAN+rVV10 and optB88-vdW. The cycles already deposit from 598 K in r²SCAN+rVV10 (solid Al2O3) and 798 K in RPBE (solid Al2O3), and only the favouring of that solid keeps this from counting. How much of it would form wasn't calculated. Any metal from the precursor by itself grows at this compound face's rates, though it would soon cover the face, so such growth may be false. As the precursor lands, a ligand already lets go of much of its hold on the metal, so its binding includes that, and its first barriers aren't those of the whole molecule. Whether a search finds such a form is partly chance, and can make similar precursors' binding differ by over 2 eV. The precursor's carbon has no sink in the model's main runs, so any that stays shuts the face, and limits the growth by assumption. A lack of deposition by the precursor alone, or a window's upper end, is therefore no sign that it's stable. In the other limit, if its carbon can also become graphite with no barrier, which may be too easy, the precursor alone still stops up to 650 °C in rev-vdW-DF2. Other residues, or fragments that don't reach bare C, can still shut the face, so that is no sign of stability either. At 225 °C in r²SCAN+rVV10 the cycles don't settle, but swing, and their mean is given. Such swings need the model's uniform layer, and may not be real. Near or below the simulated amounts of Cu* and O*, DFT's layers rebuild the face or react, so their saturation is unsure, and a real face may go on reacting.", "RPBE": 898.0}, {"member": "Cu(P(CH3)3)Cp", "note": "None up to 923 K in rev-vdW-DF2, r²SCAN+rVV10 and optB88-vdW. The cycles already deposit from 623 K in rev-vdW-DF2 (solid C) and 673 K in r²SCAN+rVV10 (solid C), and only the favouring of that solid keeps this from counting. How much of it would form wasn't calculated. As the precursor lands, a ligand already lets go of much of its hold on the metal, so its binding includes that, and its first barriers aren't those of the whole molecule. Whether a search finds such a form is partly chance, and can make similar precursors' binding differ by over 2 eV. The precursor's carbon has no sink in the model's main runs, so any that stays shuts the face, and limits the growth by assumption. A lack of deposition by the precursor alone, or a window's upper end, is therefore no sign that it's stable. In the other limit, if its carbon can also become graphite with no barrier, which may be too easy, the precursor alone first goes on depositing at 350 °C in rev-vdW-DF2. Only bare C atoms and chains become graphite, so any other fragments can jam the face, and delay that by over 100 K. Growth counts as self-limited at 400 to 650 °C in rev-vdW-DF2, though it's unlimited at a lower temperature. Only thresholds tell the two apart, so it may still rise in step with the dose. At 50 °C in rev-vdW-DF2; 375 °C in r²SCAN+rVV10; 350 °C in optB88-vdW; 125 and 275 °C in RPBE the cycles don't settle, but swing, and their mean is given. Such swings need the model's uniform layer, and may not be real. In rev-vdW-DF2 at 200 and 275 to 400 °C a dose converts or removes nearly all of the main solid in the one layer within reach, so with a deeper reach it might go on. Near or below the simulated amounts of Cu* and Cl*, DFT's layers rebuild the face or react, so their saturation is unsure, and a real face may go on reacting.", "RPBE": 673.0}, {"member": "Cu(acac)2", "note": "None up to 923 K in rev-vdW-DF2, r²SCAN+rVV10 and optB88-vdW. The cycles already deposit from 573 K in r²SCAN+rVV10 (solid Al2O3) and 598 K in RPBE (solid C), and only the favouring of that solid keeps this from counting. How much of it would form wasn't calculated. Any metal from the precursor by itself grows at this compound face's rates, though it would soon cover the face, so such growth may be false. As the precursor lands, a ligand already lets go of much of its hold on the metal, so its binding includes that, and its first barriers aren't those of the whole molecule. Whether a search finds such a form is partly chance, and can make similar precursors' binding differ by over 2 eV. The precursor's carbon has no sink in the model's main runs, so any that stays shuts the face, and limits the growth by assumption. A lack of deposition by the precursor alone, or a window's upper end, is therefore no sign that it's stable. In the other limit, if its carbon can also become graphite with no barrier, which may be too easy, the precursor alone still stops up to 650 °C in rev-vdW-DF2. Other residues, or fragments that don't reach bare C, can still shut the face, so that is no sign of stability either. Growth counts as self-limited at 650 °C in optB88-vdW; 325 °C in RPBE, but may not be saturated, since at up to 100 K less the deposit rises steeply with a longer dose. At 225 °C in r²SCAN+rVV10; 375 °C in RPBE the cycles don't settle, but swing, and their mean is given. Such swings need the model's uniform layer, and may not be real. Near or below the simulated amounts of Cu* and O*, DFT's layers rebuild the face or react, so their saturation is unsure, and a real face may go on reacting.", "RPBE": 898.0}, {"member": "Cu(dmap)2", "note": "None up to 923 K in rev-vdW-DF2, r²SCAN+rVV10 and optB88-vdW. The cycles already deposit from 573 K in RPBE (solid Al2O3), and only the favouring of that solid keeps this from counting. How much of it would form wasn't calculated. As the precursor lands, a ligand already lets go of much of its hold on the metal, so its binding includes that, and its first barriers aren't those of the whole molecule. Whether a search finds such a form is partly chance, and can make similar precursors' binding differ by over 2 eV. The precursor's carbon has no sink in the model's main runs, so any that stays shuts the face, and limits the growth by assumption. A lack of deposition by the precursor alone, or a window's upper end, is therefore no sign that it's stable. In the other limit, if its carbon can also become graphite with no barrier, which may be too easy, the precursor alone still stops up to 650 °C in rev-vdW-DF2. Other residues, or fragments that don't reach bare C, can still shut the face, so that is no sign of stability either. Growth counts as self-limited at 425 to 500 °C in rev-vdW-DF2, but may not be saturated, since at up to 100 K less the deposit rises steeply with a longer dose. In rev-vdW-DF2 at 325 °C a dose converts or removes nearly all of the main solid in the one layer within reach, so with a deeper reach it might go on. Near or below the simulated amounts of Cu*, dmap*, Cl* and O*, DFT's layers rebuild the face or react, so their saturation is unsure, and a real face may go on reacting.", "RPBE": 923.0}, {"member": "Cu(hfac)(cod)", "note": "None up to 923 K in rev-vdW-DF2, r²SCAN+rVV10, optB88-vdW and RPBE. As the precursor lands, a ligand already lets go of much of its hold on the metal, so its binding includes that, and its first barriers aren't those of the whole molecule. Whether a search finds such a form is partly chance, and can make similar precursors' binding differ by over 2 eV. The precursor's carbon has no sink in the model's main runs, so any that stays shuts the face, and limits the growth by assumption. A lack of deposition by the precursor alone, or a window's upper end, is therefore no sign that it's stable. In the other limit, if its carbon can also become graphite with no barrier, which may be too easy, the precursor alone still stops up to 650 °C in rev-vdW-DF2. Other residues, or fragments that don't reach bare C, can still shut the face, so that is no sign of stability either. No calculated solid limits how fast AlHCl2 can leave, so that volatility is assumed. Near or below the simulated amounts of Cu*, C*, F* and O*, DFT's layers rebuild the face or react, so their saturation is unsure, and a real face may go on reacting."}, {"member": "Cu(hfac)(vtms)", "note": "None up to 923 K in rev-vdW-DF2, r²SCAN+rVV10 and optB88-vdW. The cycles already deposit from 848 K in RPBE (solid Al2O3), and only the favouring of that solid keeps this from counting. How much of it would form wasn't calculated. As the precursor lands, a ligand already lets go of much of its hold on the metal, so its binding includes that, and its first barriers aren't those of the whole molecule. Whether a search finds such a form is partly chance, and can make similar precursors' binding differ by over 2 eV. The precursor's carbon has no sink in the model's main runs, so any that stays shuts the face, and limits the growth by assumption. A lack of deposition by the precursor alone, or a window's upper end, is therefore no sign that it's stable. In the other limit, if its carbon can also become graphite with no barrier, which may be too easy, the precursor alone still stops up to 650 °C in rev-vdW-DF2. Other residues, or fragments that don't reach bare C, can still shut the face, so that is no sign of stability either. No calculated solid limits how fast AlHCl2 can leave, so that volatility is assumed. Near or below the simulated amounts of Cu*, F* and O*, DFT's layers rebuild the face or react, so their saturation is unsure, and a real face may go on reacting.", "RPBE": 898.0}, {"member": "Cu(hfac)2", "note": "None up to 923 K in rev-vdW-DF2, r²SCAN+rVV10 and optB88-vdW. The cycles already deposit from 548 K in r²SCAN+rVV10 (solid C) and 598 K in RPBE (solid Al2O3), and only the favouring of that solid keeps this from counting. How much of it would form wasn't calculated. As the precursor lands, a ligand already lets go of much of its hold on the metal, so its binding includes that, and its first barriers aren't those of the whole molecule. Whether a search finds such a form is partly chance, and can make similar precursors' binding differ by over 2 eV. The precursor's carbon has no sink in the model's main runs, so any that stays shuts the face, and limits the growth by assumption. A lack of deposition by the precursor alone, or a window's upper end, is therefore no sign that it's stable. In the other limit, if its carbon can also become graphite with no barrier, which may be too easy, the precursor alone still stops up to 650 °C in rev-vdW-DF2. Other residues, or fragments that don't reach bare C, can still shut the face, so that is no sign of stability either. No calculated solid limits how fast AlHCl2 can leave, so that volatility is assumed. Near or below the simulated amounts of Cu*, F* and O*, DFT's layers rebuild the face or react, so their saturation is unsure, and a real face may go on reacting.", "RPBE": 923.0}, {"member": "[Cu(Me-amd)]2", "note": "None up to 923 K in rev-vdW-DF2, r²SCAN+rVV10, optB88-vdW and RPBE. The cycles already deposit from 573 K in r²SCAN+rVV10 (solid AlN), and only the favouring of that solid keeps this from counting. How much of it would form wasn't calculated. Any metal from the precursor by itself grows at this compound face's rates, though it would soon cover the face, so such growth may be false. As the precursor lands, a ligand already lets go of much of its hold on the metal, so its binding includes that, and its first barriers aren't those of the whole molecule. Whether a search finds such a form is partly chance, and can make similar precursors' binding differ by over 2 eV. The precursor's carbon has no sink in the model's main runs, so any that stays shuts the face, and limits the growth by assumption. A lack of deposition by the precursor alone, or a window's upper end, is therefore no sign that it's stable. In the other limit, if its carbon can also become graphite with no barrier, which may be too easy, the precursor alone first goes on depositing at 400 °C in rev-vdW-DF2. Only bare C atoms and chains become graphite, so any other fragments can jam the face, and delay that by over 100 K. Growth counts as self-limited at 275 to 325 °C in optB88-vdW; 300 to 350 °C in RPBE, though it's unlimited at a lower temperature. Only thresholds tell the two apart, so it may still rise in step with the dose. At 275 °C in rev-vdW-DF2; 275 to 350 °C in r²SCAN+rVV10; 275 to 300 °C in optB88-vdW; 150 °C in RPBE the cycles don't settle, but swing, and their mean is given. Such swings need the model's uniform layer, and may not be real. In rev-vdW-DF2 at 325 to 400 °C a dose converts or removes nearly all of the main solid in the one layer within reach, so with a deeper reach it might go on. Near or below the simulated amounts of Cu*, Me-amd*, C*, Cl* and N*, DFT's layers rebuild the face or react, so their saturation is unsure, and a real face may go on reacting."}, {"member": "[Cu(iPr-amd)]2", "note": "None up to 923 K in rev-vdW-DF2, r²SCAN+rVV10, optB88-vdW and RPBE. The cycles already deposit from 698 K in RPBE (solid AlN), and only the favouring of that solid keeps this from counting. How much of it would form wasn't calculated. Any metal from the precursor by itself grows at this compound face's rates, though it would soon cover the face, so such growth may be false. As the precursor lands, a ligand already lets go of much of its hold on the metal, so its binding includes that, and its first barriers aren't those of the whole molecule. Whether a search finds such a form is partly chance, and can make similar precursors' binding differ by over 2 eV. The precursor's carbon has no sink in the model's main runs, so any that stays shuts the face, and limits the growth by assumption. A lack of deposition by the precursor alone, or a window's upper end, is therefore no sign that it's stable. In the other limit, if its carbon can also become graphite with no barrier, which may be too easy, the precursor alone first goes on depositing at 400 °C in rev-vdW-DF2. Only bare C atoms and chains become graphite, so any other fragments can jam the face, and delay that by over 100 K. Growth counts as self-limited at 275 to 325 °C in RPBE, though it's unlimited at a lower temperature. Only thresholds tell the two apart, so it may still rise in step with the dose. At 100 and 400 °C in rev-vdW-DF2; 200 °C in r²SCAN+rVV10; 400 °C in optB88-vdW the cycles don't settle, but swing, and their mean is given. Such swings need the model's uniform layer, and may not be real. In rev-vdW-DF2 at 300 and 350 to 400 °C a dose converts or removes nearly all of the main solid in the one layer within reach, so with a deeper reach it might go on. Near or below the simulated amounts of Cu*, C*, Cl* and N*, DFT's layers rebuild the face or react, so their saturation is unsure, and a real face may go on reacting."}, {"member": "[CuCl]3", "note": "None up to 923 K in rev-vdW-DF2, optB88-vdW and RPBE. For this halide the functionals may err downhill. rev-vdW-DF2's enthalpy of 1/4 [CuCl]4(g) → Cu(s) + 1/2 Cl2(g) at 25 °C is 0.72 eV, 28% under ωB97M-V's 1.00 (which uses the metal's measured sublimation), and optB88-vdW's is near it. So their growth, above all by the precursor alone, may be false or begin too cold. Any metal from the precursor by itself grows at this compound face's rates, though it would soon cover the face, so such growth may be false. In rev-vdW-DF2 CuCl's dose is over 10,000 times its vapour pressure at 50 °C, so it would probably just condense there. The model doesn't let it, so any growth there may be false. Growth counts as self-limited at 400 to 650 °C in RPBE, though it's unlimited at a lower temperature. Only thresholds tell the two apart, so it may still rise in step with the dose. At 250 °C in r²SCAN+rVV10 the cycles don't settle, but swing, and their mean is given. Such swings need the model's uniform layer, and may not be real. In rev-vdW-DF2 at 225 to 400 °C a dose converts or removes nearly all of the main solid in the one layer within reach, so with a deeper reach it might go on. Near or below the simulated amounts of Cu* and Cl*, DFT's layers rebuild the face or react, so their saturation is unsure, and a real face may go on reacting.", "r²SCAN+rVV10": 548.0}, {"member": "[CuI]3", "note": "None up to 923 K in rev-vdW-DF2 and optB88-vdW. For this halide the functionals may err downhill. rev-vdW-DF2's enthalpy of 1/4 [CuI]4(g) → Cu(s) + 1/2 I2(g) at 25 °C is 0.16 eV, 62% under ωB97M-V's 0.42 (which uses the metal's measured sublimation), and optB88-vdW's is near it. So their growth, above all by the precursor alone, may be false or begin too cold. Any metal from the precursor by itself grows at this compound face's rates, though it would soon cover the face, so such growth may be false. In rev-vdW-DF2 CuI's dose is over 10,000 times its vapour pressure at 50 to 175 °C, so it would probably just condense there. The model doesn't let it, so any growth there may be false. Growth counts as self-limited at 275 to 325 °C in RPBE, though it's unlimited at a lower temperature. Only thresholds tell the two apart, so it may still rise in step with the dose. Near or below the simulated amounts of Cu*, Cl* and I*, DFT's layers rebuild the face or react, so their saturation is unsure, and a real face may go on reacting.", "r²SCAN+rVV10": 848.0, "RPBE": 723.0}]}, {"quantity": "the lowest temperature at which the precursor by itself goes on depositing its metal, or a carbide, nitride, oxide or phosphide of it, in K", "methods_and_checks": ["Our own mean-field simulations of thermal ALD on one face of the film, every 25 °C from 50 to 650 °C, with rate constants from plane-wave DFT: rev-vdW-DF2's structures and vibrations, and each functional's single points. Doses are 10 Pa of the precursor for 2 s and 100 Pa of each co-reactant for 10 s. optB88-vdW is close kin to rev-vdW-DF2, and RPBE has no dispersion, which can give a molecule a false barrier to landing. The model has only the film's own surface and buries free carbon only where a quantity says so, so it can miss the decomposition that ends a real window. It assumes that by-products never return, so that an uphill cycle can run, that a dose of Si or B limits itself, and that just one layer of a compound film can react in a cycle, and mixes freely. It also assumes that H and a co-reactant's own species don't crowd the precursor's, though in DFT's layers they do. Many windows rest on that, so a note gives rev-vdW-DF2's value with shared crowding where it differs. Each cycle has its own list of steps, whose choice can change a carbon-bearing precursor's growth hundreds of times, and decide whether there is any. A full layer can jam, since a step's products need their whole size in it, which can give a false lack of growth. Growth can be very sensitive to those sizes: making one residue 7% smaller cut one cycle's a hundredfold, and giving fragments that differ only in H their own sizes, in place of one, moved some onsets by over 200 K, in several functionals alike. Growth counts as the film's where it's near its composition, the precursor doesn't go on depositing with its residues, and no one foreign solid stays favoured, with over one atom a nm² of its foreign elements on the face, through all the doses (in unlimited growth, the precursor's) of the last cycle, or of most of the last ones where they swing. One usually is after some dose, so a real film may be impure. Growth doesn't count as self-limited where a longer dose of the precursor, or of a co-reactant with Al or Zn, was found to raise the deposit steeply, to several layers. All four functionals put every checked deposition from a halide, a carbonyl or RuO4 too far uphill, by about half of its enthalpy's mean size, so a lack of growth, or etching, may be false even where they agree. This model missed our pass mark against published processes (70% of each outcome right, and temperatures within 50 K, better than guessing their median and 75% in order). So did an earlier version, whose cases guided its changes. It ran at its own doses, on flat faces, and is fitted to no case, but wasn't built blind to any. Growth counted, self-limited or not, at any temperature that the paper tried, unless one foreign solid stayed favoured. The figures are rev-vdW-DF2's. Its new cases are too few for a pass. Of 6 processes that grew the metal, it grew it in 3, but all of those are just old cases with one more dose. In 6 that grew an oxide or a nitride, it grew no metal, but nothing else either. For 7 precursors, its temperatures of decomposition were a mean 219 K from the published ones (42% of the absolute temperature; +162 K with its sign), or 120 K (23%; +40 K) if their carbon can become graphite, against 85 K for guessing their median. Many of the published ones are only upper bounds, and one is disputed. On the old cases, which are no test of the changes, it grew the metal in 19 of the 24 that did (RPBE in 4, and rev-vdW-DF2 in 2 if every adsorbate crowds every other), and wrongly in 3 of the 11 that didn't. It was off by 78 K (16%; +58 K) in 18 lowest reported temperatures of growth, against 47 K for guessing, and by 267 K (50%; +255 K) in 8 of decomposition, or 126 K (24%; +37 K) with graphite, against 86 K. Temperatures outside 50 to 650 °C count as those ends, and without graphite 9 of the 15 precursors didn't decompose below 650 °C. Most of the processes that grew the metal burn the ligands of Ru, Rh or Ir, and none confirms the model's growth from a chloride, or of a silicide or an aluminide. The model also missed our pass mark on published processes for Co, Cu, Ni, Pt, W and four nitrides, with no silicide or aluminide among them. They were listed beforehand, but the model was then changed after runs on closely related cycles, and a few weren't calculated. In rev-vdW-DF2 it grew the metal in 13 of 15 that did (7 if every adsorbate crowds every other, and 4 in RPBE), though two of those were only a Cu precursor's own decomposition. The count stayed at 13 until more of nitrogen's steps were added, which made it 14, but that came after these results had been seen, so the gain is no test. It grew the metal in just 2 of 12 more that had been set aside as poorer tests. It grew a conducting nitride in 2 of 10 that did, and only from 450 °C. Of 28 that gave an oxide, another nitride or nothing, it wrongly grew the conductor in 11 (4 with that crowding), and nothing in 14. With O₂ or O₃ as the only co-reactant, all 12 processes of Co, Cu, Ni and W really gave oxides, but it gave the metal in 7. It was off by a mean 122 K (23% of the absolute temperature; +89 K with its sign) in 11 lowest reported temperatures of growth, most of all on the nitrides, against 79 K for guessing their median. In 11 temperatures of decomposition, many only bounds and none on Cu or Ni, it was off by 264 K (51%; +264 K), or 135 K (26%; +84 K) with graphite, against 66 K. Those figures count as 650 °C the 2 that didn't grow below that, and the 7 that didn't decompose (1 with graphite)."], "members": [{"member": "Cu(P(CH3)3)(acac)", "note": "With shared crowding, 923 K. Any metal from the precursor by itself grows at this compound face's rates, though it would soon cover the face, so such growth may be false. As the precursor lands, a ligand already lets go of much of its hold on the metal, so its binding includes that, and its first barriers aren't those of the whole molecule. Whether a search finds such a form is partly chance, and can make similar precursors' binding differ by over 2 eV. The precursor's carbon has no sink in the model's main runs, so any that stays shuts the face, and limits the growth by assumption. A lack of deposition by the precursor alone, or a window's upper end, is therefore no sign that it's stable. In the other limit, if its carbon can also become graphite with no barrier, which may be too easy, the precursor alone still stops up to 650 °C in rev-vdW-DF2. Other residues, or fragments that don't reach bare C, can still shut the face, so that is no sign of stability either. Near or below the simulated amounts of Cu* and O*, DFT's layers rebuild the face or react, so their saturation is unsure, and a real face may go on reacting.", "rev-vdW-DF2": 848.0, "r²SCAN+rVV10": 923.0, "optB88-vdW": 873.0, "RPBE": 873.0}, {"member": "Cu(P(CH3)3)Cp", "note": "No temperature can be given in rev-vdW-DF2, r²SCAN+rVV10, optB88-vdW and RPBE. As the precursor lands, a ligand already lets go of much of its hold on the metal, so its binding includes that, and its first barriers aren't those of the whole molecule. Whether a search finds such a form is partly chance, and can make similar precursors' binding differ by over 2 eV. The precursor's carbon has no sink in the model's main runs, so any that stays shuts the face, and limits the growth by assumption. A lack of deposition by the precursor alone, or a window's upper end, is therefore no sign that it's stable. In the other limit, if its carbon can also become graphite with no barrier, which may be too easy, the precursor alone first goes on depositing at 350 °C in rev-vdW-DF2. Only bare C atoms and chains become graphite, so any other fragments can jam the face, and delay that by over 100 K. Near or below the simulated amounts of Cu*, DFT's layers rebuild the face or react, so their saturation is unsure, and a real face may go on reacting."}, {"member": "Cu(acac)2", "note": "No temperature can be given in r²SCAN+rVV10. With shared crowding, none. Any metal from the precursor by itself grows at this compound face's rates, though it would soon cover the face, so such growth may be false. As the precursor lands, a ligand already lets go of much of its hold on the metal, so its binding includes that, and its first barriers aren't those of the whole molecule. Whether a search finds such a form is partly chance, and can make similar precursors' binding differ by over 2 eV. The precursor's carbon has no sink in the model's main runs, so any that stays shuts the face, and limits the growth by assumption. A lack of deposition by the precursor alone, or a window's upper end, is therefore no sign that it's stable. In the other limit, if its carbon can also become graphite with no barrier, which may be too easy, the precursor alone still stops up to 650 °C in rev-vdW-DF2. Other residues, or fragments that don't reach bare C, can still shut the face, so that is no sign of stability either. Near or below the simulated amounts of Cu* and O*, DFT's layers rebuild the face or react, so their saturation is unsure, and a real face may go on reacting.", "rev-vdW-DF2": 873.0, "optB88-vdW": 898.0, "RPBE": 873.0}, {"member": "Cu(dmap)2", "note": "No temperature can be given in rev-vdW-DF2, r²SCAN+rVV10, optB88-vdW and RPBE. As the precursor lands, a ligand already lets go of much of its hold on the metal, so its binding includes that, and its first barriers aren't those of the whole molecule. Whether a search finds such a form is partly chance, and can make similar precursors' binding differ by over 2 eV. The precursor's carbon has no sink in the model's main runs, so any that stays shuts the face, and limits the growth by assumption. A lack of deposition by the precursor alone, or a window's upper end, is therefore no sign that it's stable. In the other limit, if its carbon can also become graphite with no barrier, which may be too easy, the precursor alone still stops up to 650 °C in rev-vdW-DF2. Other residues, or fragments that don't reach bare C, can still shut the face, so that is no sign of stability either. Near or below the simulated amounts of Cu*, dmap* and O*, DFT's layers rebuild the face or react, so their saturation is unsure, and a real face may go on reacting."}, {"member": "Cu(hfac)(cod)", "note": "No temperature can be given in rev-vdW-DF2, r²SCAN+rVV10, optB88-vdW and RPBE. As the precursor lands, a ligand already lets go of much of its hold on the metal, so its binding includes that, and its first barriers aren't those of the whole molecule. Whether a search finds such a form is partly chance, and can make similar precursors' binding differ by over 2 eV. The precursor's carbon has no sink in the model's main runs, so any that stays shuts the face, and limits the growth by assumption. A lack of deposition by the precursor alone, or a window's upper end, is therefore no sign that it's stable. In the other limit, if its carbon can also become graphite with no barrier, which may be too easy, the precursor alone still stops up to 650 °C in rev-vdW-DF2. Other residues, or fragments that don't reach bare C, can still shut the face, so that is no sign of stability either. Near or below the simulated amounts of Cu*, C*, F* and O*, DFT's layers rebuild the face or react, so their saturation is unsure, and a real face may go on reacting."}, {"member": "Cu(hfac)(vtms)", "note": "No temperature can be given in rev-vdW-DF2, r²SCAN+rVV10, optB88-vdW and RPBE. As the precursor lands, a ligand already lets go of much of its hold on the metal, so its binding includes that, and its first barriers aren't those of the whole molecule. Whether a search finds such a form is partly chance, and can make similar precursors' binding differ by over 2 eV. The precursor's carbon has no sink in the model's main runs, so any that stays shuts the face, and limits the growth by assumption. A lack of deposition by the precursor alone, or a window's upper end, is therefore no sign that it's stable. In the other limit, if its carbon can also become graphite with no barrier, which may be too easy, the precursor alone still stops up to 650 °C in rev-vdW-DF2. Other residues, or fragments that don't reach bare C, can still shut the face, so that is no sign of stability either. Near or below the simulated amounts of Cu*, F* and O*, DFT's layers rebuild the face or react, so their saturation is unsure, and a real face may go on reacting."}, {"member": "Cu(hfac)2", "note": "No temperature can be given in rev-vdW-DF2, r²SCAN+rVV10, optB88-vdW and RPBE. As the precursor lands, a ligand already lets go of much of its hold on the metal, so its binding includes that, and its first barriers aren't those of the whole molecule. Whether a search finds such a form is partly chance, and can make similar precursors' binding differ by over 2 eV. The precursor's carbon has no sink in the model's main runs, so any that stays shuts the face, and limits the growth by assumption. A lack of deposition by the precursor alone, or a window's upper end, is therefore no sign that it's stable. In the other limit, if its carbon can also become graphite with no barrier, which may be too easy, the precursor alone still stops up to 650 °C in rev-vdW-DF2. Other residues, or fragments that don't reach bare C, can still shut the face, so that is no sign of stability either. Near or below the simulated amounts of Cu*, F* and O*, DFT's layers rebuild the face or react, so their saturation is unsure, and a real face may go on reacting."}, {"member": "[Cu(Me-amd)]2", "note": "With shared crowding, 523 K. Any metal from the precursor by itself grows at this compound face's rates, though it would soon cover the face, so such growth may be false. As the precursor lands, a ligand already lets go of much of its hold on the metal, so its binding includes that, and its first barriers aren't those of the whole molecule. Whether a search finds such a form is partly chance, and can make similar precursors' binding differ by over 2 eV. The precursor's carbon has no sink in the model's main runs, so any that stays shuts the face, and limits the growth by assumption. A lack of deposition by the precursor alone, or a window's upper end, is therefore no sign that it's stable. In the other limit, if its carbon can also become graphite with no barrier, which may be too easy, the precursor alone first goes on depositing at 400 °C in rev-vdW-DF2. Only bare C atoms and chains become graphite, so any other fragments can jam the face, and delay that by over 100 K. Near or below the simulated amounts of Cu*, Me-amd*, C* and N*, DFT's layers rebuild the face or react, so their saturation is unsure, and a real face may go on reacting.", "rev-vdW-DF2": 673.0, "r²SCAN+rVV10": 723.0, "optB88-vdW": 423.0, "RPBE": 523.0}, {"member": "[Cu(iPr-amd)]2", "note": "With shared crowding, 648 K. Any metal from the precursor by itself grows at this compound face's rates, though it would soon cover the face, so such growth may be false. As the precursor lands, a ligand already lets go of much of its hold on the metal, so its binding includes that, and its first barriers aren't those of the whole molecule. Whether a search finds such a form is partly chance, and can make similar precursors' binding differ by over 2 eV. The precursor's carbon has no sink in the model's main runs, so any that stays shuts the face, and limits the growth by assumption. A lack of deposition by the precursor alone, or a window's upper end, is therefore no sign that it's stable. In the other limit, if its carbon can also become graphite with no barrier, which may be too easy, the precursor alone first goes on depositing at 400 °C in rev-vdW-DF2. Only bare C atoms and chains become graphite, so any other fragments can jam the face, and delay that by over 100 K. Near or below the simulated amounts of Cu*, C* and N*, DFT's layers rebuild the face or react, so their saturation is unsure, and a real face may go on reacting.", "rev-vdW-DF2": 598.0, "r²SCAN+rVV10": 498.0, "optB88-vdW": 623.0, "RPBE": 523.0}, {"member": "[CuCl]3", "note": "None up to 923 K in RPBE. For this halide the functionals may err downhill. rev-vdW-DF2's enthalpy of 1/4 [CuCl]4(g) → Cu(s) + 1/2 Cl2(g) at 25 °C is 0.72 eV, 28% under ωB97M-V's 1.00 (which uses the metal's measured sublimation), and optB88-vdW's is near it. So their growth, above all by the precursor alone, may be false or begin too cold. Any metal from the precursor by itself grows at this compound face's rates, though it would soon cover the face, so such growth may be false. In rev-vdW-DF2 CuCl's dose is over 10,000 times its vapour pressure at 50 °C, so it would probably just condense there. The model doesn't let it, so any growth there may be false. Near or below the simulated amounts of Cu* and Cl*, DFT's layers rebuild the face or react, so their saturation is unsure, and a real face may go on reacting.", "rev-vdW-DF2": 748.0, "r²SCAN+rVV10": 798.0, "optB88-vdW": 798.0}, {"member": "[CuI]3", "note": "Perhaps lower in rev-vdW-DF2 and r²SCAN+rVV10. For this halide the functionals may err downhill. rev-vdW-DF2's enthalpy of 1/4 [CuI]4(g) → Cu(s) + 1/2 I2(g) at 25 °C is 0.16 eV, 62% under ωB97M-V's 0.42 (which uses the metal's measured sublimation), and optB88-vdW's is near it. So their growth, above all by the precursor alone, may be false or begin too cold. Any metal from the precursor by itself grows at this compound face's rates, though it would soon cover the face, so such growth may be false. In rev-vdW-DF2 CuI's dose is over 10,000 times its vapour pressure at 50 to 175 °C, so it would probably just condense there. The model doesn't let it, so any growth there may be false. Near or below the simulated amounts of Cu* and I*, DFT's layers rebuild the face or react, so their saturation is unsure, and a real face may go on reacting.", "rev-vdW-DF2": 323.0, "r²SCAN+rVV10": 323.0, "optB88-vdW": 348.0, "RPBE": 498.0}], "agreement": {"margin": 25.0, "all methods but RPBE": {"on_each_member's_sign": {"agree": 6, "disagree": 0}, "on_each_pair's_order": {"agree": 13, "disagree": 1, "too_close_to_tell": 1}}, "all methods": {"on_each_member's_sign": {"agree": 6, "disagree": 0}, "on_each_pair's_order": {"agree": 11, "disagree": 1, "too_close_to_tell": 3}}, "optB88-vdW against rev-vdW-DF2": {"on_each_member's_sign": {"agree": 6, "disagree": 0}, "on_each_pair's_order": {"agree": 13, "disagree": 1, "too_close_to_tell": 1}, "mean_difference": -16.7, "mean_absolute_difference_as_percent_of_the_mean_size": 9.8, "mean_absolute_difference_in_changes_between_members_as_percent_of_their_mean_size": 42.0}, "r²SCAN+rVV10 against rev-vdW-DF2": {"on_each_member's_sign": {"agree": 5, "disagree": 0}, "on_each_pair's_order": {"agree": 10, "disagree": 0}, "mean_difference": 15.0, "mean_absolute_difference_as_percent_of_the_mean_size": 8.6, "mean_absolute_difference_in_changes_between_members_as_percent_of_their_mean_size": 33.3}, "RPBE against rev-vdW-DF2": {"on_each_member's_sign": {"agree": 5, "disagree": 0}, "on_each_pair's_order": {"agree": 6, "disagree": 0, "too_close_to_tell": 4}, "mean_difference": -5.0, "mean_absolute_difference_as_percent_of_the_mean_size": 12.8, "mean_absolute_difference_in_changes_between_members_as_percent_of_their_mean_size": 55.6}}}, {"quantity": "the lowest temperature at which one dose of the precursor by itself leaves a C atom a nm² in broken ligands, in K", "methods_and_checks": ["Our own mean-field simulations of thermal ALD on one face of the film, every 25 °C from 50 to 650 °C, with rate constants from plane-wave DFT: rev-vdW-DF2's structures and vibrations, and each functional's single points. Doses are 10 Pa of the precursor for 2 s and 100 Pa of each co-reactant for 10 s. optB88-vdW is close kin to rev-vdW-DF2, and RPBE has no dispersion, which can give a molecule a false barrier to landing. The model has only the film's own surface and buries free carbon only where a quantity says so, so it can miss the decomposition that ends a real window. It assumes that by-products never return, so that an uphill cycle can run, that a dose of Si or B limits itself, and that just one layer of a compound film can react in a cycle, and mixes freely. It also assumes that H and a co-reactant's own species don't crowd the precursor's, though in DFT's layers they do. Many windows rest on that, so a note gives rev-vdW-DF2's value with shared crowding where it differs. Each cycle has its own list of steps, whose choice can change a carbon-bearing precursor's growth hundreds of times, and decide whether there is any. A full layer can jam, since a step's products need their whole size in it, which can give a false lack of growth. Growth can be very sensitive to those sizes: making one residue 7% smaller cut one cycle's a hundredfold, and giving fragments that differ only in H their own sizes, in place of one, moved some onsets by over 200 K, in several functionals alike. Growth counts as the film's where it's near its composition, the precursor doesn't go on depositing with its residues, and no one foreign solid stays favoured, with over one atom a nm² of its foreign elements on the face, through all the doses (in unlimited growth, the precursor's) of the last cycle, or of most of the last ones where they swing. One usually is after some dose, so a real film may be impure. Growth doesn't count as self-limited where a longer dose of the precursor, or of a co-reactant with Al or Zn, was found to raise the deposit steeply, to several layers. All four functionals put every checked deposition from a halide, a carbonyl or RuO4 too far uphill, by about half of its enthalpy's mean size, so a lack of growth, or etching, may be false even where they agree. This model missed our pass mark against published processes (70% of each outcome right, and temperatures within 50 K, better than guessing their median and 75% in order). So did an earlier version, whose cases guided its changes. It ran at its own doses, on flat faces, and is fitted to no case, but wasn't built blind to any. Growth counted, self-limited or not, at any temperature that the paper tried, unless one foreign solid stayed favoured. The figures are rev-vdW-DF2's. Its new cases are too few for a pass. Of 6 processes that grew the metal, it grew it in 3, but all of those are just old cases with one more dose. In 6 that grew an oxide or a nitride, it grew no metal, but nothing else either. For 7 precursors, its temperatures of decomposition were a mean 219 K from the published ones (42% of the absolute temperature; +162 K with its sign), or 120 K (23%; +40 K) if their carbon can become graphite, against 85 K for guessing their median. Many of the published ones are only upper bounds, and one is disputed. On the old cases, which are no test of the changes, it grew the metal in 19 of the 24 that did (RPBE in 4, and rev-vdW-DF2 in 2 if every adsorbate crowds every other), and wrongly in 3 of the 11 that didn't. It was off by 78 K (16%; +58 K) in 18 lowest reported temperatures of growth, against 47 K for guessing, and by 267 K (50%; +255 K) in 8 of decomposition, or 126 K (24%; +37 K) with graphite, against 86 K. Temperatures outside 50 to 650 °C count as those ends, and without graphite 9 of the 15 precursors didn't decompose below 650 °C. Most of the processes that grew the metal burn the ligands of Ru, Rh or Ir, and none confirms the model's growth from a chloride, or of a silicide or an aluminide. The model also missed our pass mark on published processes for Co, Cu, Ni, Pt, W and four nitrides, with no silicide or aluminide among them. They were listed beforehand, but the model was then changed after runs on closely related cycles, and a few weren't calculated. In rev-vdW-DF2 it grew the metal in 13 of 15 that did (7 if every adsorbate crowds every other, and 4 in RPBE), though two of those were only a Cu precursor's own decomposition. The count stayed at 13 until more of nitrogen's steps were added, which made it 14, but that came after these results had been seen, so the gain is no test. It grew the metal in just 2 of 12 more that had been set aside as poorer tests. It grew a conducting nitride in 2 of 10 that did, and only from 450 °C. Of 28 that gave an oxide, another nitride or nothing, it wrongly grew the conductor in 11 (4 with that crowding), and nothing in 14. With O₂ or O₃ as the only co-reactant, all 12 processes of Co, Cu, Ni and W really gave oxides, but it gave the metal in 7. It was off by a mean 122 K (23% of the absolute temperature; +89 K with its sign) in 11 lowest reported temperatures of growth, most of all on the nitrides, against 79 K for guessing their median. In 11 temperatures of decomposition, many only bounds and none on Cu or Ni, it was off by 264 K (51%; +264 K), or 135 K (26%; +84 K) with graphite, against 66 K. Those figures count as 650 °C the 2 that didn't grow below that, and the 7 that didn't decompose (1 with graphite)."], "members": [{"member": "Cu(P(CH3)3)(acac)", "note": "Perhaps lower in rev-vdW-DF2, r²SCAN+rVV10 and optB88-vdW. Any metal from the precursor by itself grows at this compound face's rates, though it would soon cover the face, so such growth may be false. As the precursor lands, a ligand already lets go of much of its hold on the metal, so its binding includes that, and its first barriers aren't those of the whole molecule. Whether a search finds such a form is partly chance, and can make similar precursors' binding differ by over 2 eV. The precursor's carbon has no sink in the model's main runs, so any that stays shuts the face, and limits the growth by assumption. A lack of deposition by the precursor alone, or a window's upper end, is therefore no sign that it's stable. In the other limit, if its carbon can also become graphite with no barrier, which may be too easy, the precursor alone still stops up to 650 °C in rev-vdW-DF2. Other residues, or fragments that don't reach bare C, can still shut the face, so that is no sign of stability either. Near or below the simulated amounts of Cu* and O*, DFT's layers rebuild the face or react, so their saturation is unsure, and a real face may go on reacting.", "rev-vdW-DF2": 323.0, "r²SCAN+rVV10": 323.0, "optB88-vdW": 323.0, "RPBE": 373.0}, {"member": "Cu(P(CH3)3)Cp", "note": "As the precursor lands, a ligand already lets go of much of its hold on the metal, so its binding includes that, and its first barriers aren't those of the whole molecule. Whether a search finds such a form is partly chance, and can make similar precursors' binding differ by over 2 eV. The precursor's carbon has no sink in the model's main runs, so any that stays shuts the face, and limits the growth by assumption. A lack of deposition by the precursor alone, or a window's upper end, is therefore no sign that it's stable. In the other limit, if its carbon can also become graphite with no barrier, which may be too easy, the precursor alone first goes on depositing at 350 °C in rev-vdW-DF2. Only bare C atoms and chains become graphite, so any other fragments can jam the face, and delay that by over 100 K. Near or below the simulated amounts of Cu*, DFT's layers rebuild the face or react, so their saturation is unsure, and a real face may go on reacting.", "rev-vdW-DF2": 448.0, "r²SCAN+rVV10": 448.0, "optB88-vdW": 473.0, "RPBE": 448.0}, {"member": "Cu(acac)2", "note": "Perhaps lower in rev-vdW-DF2, r²SCAN+rVV10 and optB88-vdW. Any metal from the precursor by itself grows at this compound face's rates, though it would soon cover the face, so such growth may be false. As the precursor lands, a ligand already lets go of much of its hold on the metal, so its binding includes that, and its first barriers aren't those of the whole molecule. Whether a search finds such a form is partly chance, and can make similar precursors' binding differ by over 2 eV. The precursor's carbon has no sink in the model's main runs, so any that stays shuts the face, and limits the growth by assumption. A lack of deposition by the precursor alone, or a window's upper end, is therefore no sign that it's stable. In the other limit, if its carbon can also become graphite with no barrier, which may be too easy, the precursor alone still stops up to 650 °C in rev-vdW-DF2. Other residues, or fragments that don't reach bare C, can still shut the face, so that is no sign of stability either. Near or below the simulated amounts of Cu* and O*, DFT's layers rebuild the face or react, so their saturation is unsure, and a real face may go on reacting.", "rev-vdW-DF2": 323.0, "r²SCAN+rVV10": 323.0, "optB88-vdW": 323.0, "RPBE": 373.0}, {"member": "Cu(dmap)2", "note": "None up to 923 K in RPBE. With shared crowding, none. As the precursor lands, a ligand already lets go of much of its hold on the metal, so its binding includes that, and its first barriers aren't those of the whole molecule. Whether a search finds such a form is partly chance, and can make similar precursors' binding differ by over 2 eV. The precursor's carbon has no sink in the model's main runs, so any that stays shuts the face, and limits the growth by assumption. A lack of deposition by the precursor alone, or a window's upper end, is therefore no sign that it's stable. In the other limit, if its carbon can also become graphite with no barrier, which may be too easy, the precursor alone still stops up to 650 °C in rev-vdW-DF2. Other residues, or fragments that don't reach bare C, can still shut the face, so that is no sign of stability either. Near or below the simulated amounts of Cu*, dmap* and O*, DFT's layers rebuild the face or react, so their saturation is unsure, and a real face may go on reacting.", "rev-vdW-DF2": 423.0, "r²SCAN+rVV10": 423.0, "optB88-vdW": 398.0}, {"member": "Cu(hfac)(cod)", "note": "Perhaps lower in rev-vdW-DF2, r²SCAN+rVV10, optB88-vdW and RPBE. As the precursor lands, a ligand already lets go of much of its hold on the metal, so its binding includes that, and its first barriers aren't those of the whole molecule. Whether a search finds such a form is partly chance, and can make similar precursors' binding differ by over 2 eV. The precursor's carbon has no sink in the model's main runs, so any that stays shuts the face, and limits the growth by assumption. A lack of deposition by the precursor alone, or a window's upper end, is therefore no sign that it's stable. In the other limit, if its carbon can also become graphite with no barrier, which may be too easy, the precursor alone still stops up to 650 °C in rev-vdW-DF2. Other residues, or fragments that don't reach bare C, can still shut the face, so that is no sign of stability either. Near or below the simulated amounts of Cu*, C*, F* and O*, DFT's layers rebuild the face or react, so their saturation is unsure, and a real face may go on reacting.", "rev-vdW-DF2": 323.0, "r²SCAN+rVV10": 323.0, "optB88-vdW": 323.0, "RPBE": 323.0}, {"member": "Cu(hfac)(vtms)", "note": "Perhaps lower in rev-vdW-DF2, r²SCAN+rVV10, optB88-vdW and RPBE. As the precursor lands, a ligand already lets go of much of its hold on the metal, so its binding includes that, and its first barriers aren't those of the whole molecule. Whether a search finds such a form is partly chance, and can make similar precursors' binding differ by over 2 eV. The precursor's carbon has no sink in the model's main runs, so any that stays shuts the face, and limits the growth by assumption. A lack of deposition by the precursor alone, or a window's upper end, is therefore no sign that it's stable. In the other limit, if its carbon can also become graphite with no barrier, which may be too easy, the precursor alone still stops up to 650 °C in rev-vdW-DF2. Other residues, or fragments that don't reach bare C, can still shut the face, so that is no sign of stability either. Near or below the simulated amounts of Cu*, F* and O*, DFT's layers rebuild the face or react, so their saturation is unsure, and a real face may go on reacting.", "rev-vdW-DF2": 323.0, "r²SCAN+rVV10": 323.0, "optB88-vdW": 323.0, "RPBE": 323.0}, {"member": "Cu(hfac)2", "note": "Perhaps lower in rev-vdW-DF2, r²SCAN+rVV10, optB88-vdW and RPBE. As the precursor lands, a ligand already lets go of much of its hold on the metal, so its binding includes that, and its first barriers aren't those of the whole molecule. Whether a search finds such a form is partly chance, and can make similar precursors' binding differ by over 2 eV. The precursor's carbon has no sink in the model's main runs, so any that stays shuts the face, and limits the growth by assumption. A lack of deposition by the precursor alone, or a window's upper end, is therefore no sign that it's stable. In the other limit, if its carbon can also become graphite with no barrier, which may be too easy, the precursor alone still stops up to 650 °C in rev-vdW-DF2. Other residues, or fragments that don't reach bare C, can still shut the face, so that is no sign of stability either. Near or below the simulated amounts of Cu*, F* and O*, DFT's layers rebuild the face or react, so their saturation is unsure, and a real face may go on reacting.", "rev-vdW-DF2": 323.0, "r²SCAN+rVV10": 323.0, "optB88-vdW": 323.0, "RPBE": 323.0}, {"member": "[Cu(Me-amd)]2", "note": "Any metal from the precursor by itself grows at this compound face's rates, though it would soon cover the face, so such growth may be false. As the precursor lands, a ligand already lets go of much of its hold on the metal, so its binding includes that, and its first barriers aren't those of the whole molecule. Whether a search finds such a form is partly chance, and can make similar precursors' binding differ by over 2 eV. The precursor's carbon has no sink in the model's main runs, so any that stays shuts the face, and limits the growth by assumption. A lack of deposition by the precursor alone, or a window's upper end, is therefore no sign that it's stable. In the other limit, if its carbon can also become graphite with no barrier, which may be too easy, the precursor alone first goes on depositing at 400 °C in rev-vdW-DF2. Only bare C atoms and chains become graphite, so any other fragments can jam the face, and delay that by over 100 K. Near or below the simulated amounts of Cu*, Me-amd*, C* and N*, DFT's layers rebuild the face or react, so their saturation is unsure, and a real face may go on reacting.", "rev-vdW-DF2": 398.0, "r²SCAN+rVV10": 373.0, "optB88-vdW": 398.0, "RPBE": 448.0}, {"member": "[Cu(iPr-amd)]2", "note": "With shared crowding, 498 K. Any metal from the precursor by itself grows at this compound face's rates, though it would soon cover the face, so such growth may be false. As the precursor lands, a ligand already lets go of much of its hold on the metal, so its binding includes that, and its first barriers aren't those of the whole molecule. Whether a search finds such a form is partly chance, and can make similar precursors' binding differ by over 2 eV. The precursor's carbon has no sink in the model's main runs, so any that stays shuts the face, and limits the growth by assumption. A lack of deposition by the precursor alone, or a window's upper end, is therefore no sign that it's stable. In the other limit, if its carbon can also become graphite with no barrier, which may be too easy, the precursor alone first goes on depositing at 400 °C in rev-vdW-DF2. Only bare C atoms and chains become graphite, so any other fragments can jam the face, and delay that by over 100 K. Near or below the simulated amounts of Cu*, C* and N*, DFT's layers rebuild the face or react, so their saturation is unsure, and a real face may go on reacting.", "rev-vdW-DF2": 398.0, "r²SCAN+rVV10": 423.0, "optB88-vdW": 398.0, "RPBE": 448.0}], "agreement": {"margin": 25.0, "all methods but RPBE": {"on_each_member's_sign": {"agree": 9, "disagree": 0}, "on_each_pair's_order": {"agree": 21, "disagree": 0, "too_close_to_tell": 15}}, "all methods": {"on_each_member's_sign": {"agree": 9, "disagree": 0}, "on_each_pair's_order": {"agree": 20, "disagree": 0, "too_close_to_tell": 16}}, "r²SCAN+rVV10 against rev-vdW-DF2": {"on_each_member's_sign": {"agree": 9, "disagree": 0}, "on_each_pair's_order": {"agree": 21, "disagree": 0, "too_close_to_tell": 15}, "mean_difference": 0.0, "mean_absolute_difference_as_percent_of_the_mean_size": 1.5, "mean_absolute_difference_in_changes_between_members_as_percent_of_their_mean_size": 19.5}, "optB88-vdW against rev-vdW-DF2": {"on_each_member's_sign": {"agree": 9, "disagree": 0}, "on_each_pair's_order": {"agree": 22, "disagree": 0, "too_close_to_tell": 14}, "mean_difference": 0.0, "mean_absolute_difference_as_percent_of_the_mean_size": 1.5, "mean_absolute_difference_in_changes_between_members_as_percent_of_their_mean_size": 19.5}, "RPBE against rev-vdW-DF2": {"on_each_member's_sign": {"agree": 8, "disagree": 0}, "on_each_pair's_order": {"agree": 15, "disagree": 0, "too_close_to_tell": 13}, "mean_difference": 25.0, "mean_absolute_difference_as_percent_of_the_mean_size": 7.0, "mean_absolute_difference_in_changes_between_members_as_percent_of_their_mean_size": 54.2}}}, {"quantity": "the lowest temperature at which the precursor by itself goes on depositing if its carbon can also become graphite with no barrier, in K", "methods_and_checks": ["Our own mean-field simulations of thermal ALD on one face of the film, every 25 °C from 50 to 650 °C, with rate constants from plane-wave DFT: rev-vdW-DF2's structures and vibrations, and each functional's single points. Doses are 10 Pa of the precursor for 2 s and 100 Pa of each co-reactant for 10 s. optB88-vdW is close kin to rev-vdW-DF2, and RPBE has no dispersion, which can give a molecule a false barrier to landing. The model has only the film's own surface and buries free carbon only where a quantity says so, so it can miss the decomposition that ends a real window. It assumes that by-products never return, so that an uphill cycle can run, that a dose of Si or B limits itself, and that just one layer of a compound film can react in a cycle, and mixes freely. It also assumes that H and a co-reactant's own species don't crowd the precursor's, though in DFT's layers they do. Many windows rest on that, so a note gives rev-vdW-DF2's value with shared crowding where it differs. Each cycle has its own list of steps, whose choice can change a carbon-bearing precursor's growth hundreds of times, and decide whether there is any. A full layer can jam, since a step's products need their whole size in it, which can give a false lack of growth. Growth can be very sensitive to those sizes: making one residue 7% smaller cut one cycle's a hundredfold, and giving fragments that differ only in H their own sizes, in place of one, moved some onsets by over 200 K, in several functionals alike. Growth counts as the film's where it's near its composition, the precursor doesn't go on depositing with its residues, and no one foreign solid stays favoured, with over one atom a nm² of its foreign elements on the face, through all the doses (in unlimited growth, the precursor's) of the last cycle, or of most of the last ones where they swing. One usually is after some dose, so a real film may be impure. Growth doesn't count as self-limited where a longer dose of the precursor, or of a co-reactant with Al or Zn, was found to raise the deposit steeply, to several layers. All four functionals put every checked deposition from a halide, a carbonyl or RuO4 too far uphill, by about half of its enthalpy's mean size, so a lack of growth, or etching, may be false even where they agree. This model missed our pass mark against published processes (70% of each outcome right, and temperatures within 50 K, better than guessing their median and 75% in order). So did an earlier version, whose cases guided its changes. It ran at its own doses, on flat faces, and is fitted to no case, but wasn't built blind to any. Growth counted, self-limited or not, at any temperature that the paper tried, unless one foreign solid stayed favoured. The figures are rev-vdW-DF2's. Its new cases are too few for a pass. Of 6 processes that grew the metal, it grew it in 3, but all of those are just old cases with one more dose. In 6 that grew an oxide or a nitride, it grew no metal, but nothing else either. For 7 precursors, its temperatures of decomposition were a mean 219 K from the published ones (42% of the absolute temperature; +162 K with its sign), or 120 K (23%; +40 K) if their carbon can become graphite, against 85 K for guessing their median. Many of the published ones are only upper bounds, and one is disputed. On the old cases, which are no test of the changes, it grew the metal in 19 of the 24 that did (RPBE in 4, and rev-vdW-DF2 in 2 if every adsorbate crowds every other), and wrongly in 3 of the 11 that didn't. It was off by 78 K (16%; +58 K) in 18 lowest reported temperatures of growth, against 47 K for guessing, and by 267 K (50%; +255 K) in 8 of decomposition, or 126 K (24%; +37 K) with graphite, against 86 K. Temperatures outside 50 to 650 °C count as those ends, and without graphite 9 of the 15 precursors didn't decompose below 650 °C. Most of the processes that grew the metal burn the ligands of Ru, Rh or Ir, and none confirms the model's growth from a chloride, or of a silicide or an aluminide. The model also missed our pass mark on published processes for Co, Cu, Ni, Pt, W and four nitrides, with no silicide or aluminide among them. They were listed beforehand, but the model was then changed after runs on closely related cycles, and a few weren't calculated. In rev-vdW-DF2 it grew the metal in 13 of 15 that did (7 if every adsorbate crowds every other, and 4 in RPBE), though two of those were only a Cu precursor's own decomposition. The count stayed at 13 until more of nitrogen's steps were added, which made it 14, but that came after these results had been seen, so the gain is no test. It grew the metal in just 2 of 12 more that had been set aside as poorer tests. It grew a conducting nitride in 2 of 10 that did, and only from 450 °C. Of 28 that gave an oxide, another nitride or nothing, it wrongly grew the conductor in 11 (4 with that crowding), and nothing in 14. With O₂ or O₃ as the only co-reactant, all 12 processes of Co, Cu, Ni and W really gave oxides, but it gave the metal in 7. It was off by a mean 122 K (23% of the absolute temperature; +89 K with its sign) in 11 lowest reported temperatures of growth, most of all on the nitrides, against 79 K for guessing their median. In 11 temperatures of decomposition, many only bounds and none on Cu or Ni, it was off by 264 K (51%; +264 K), or 135 K (26%; +84 K) with graphite, against 66 K. Those figures count as 650 °C the 2 that didn't grow below that, and the 7 that didn't decompose (1 with graphite)."], "members": [{"member": "Cu(P(CH3)3)(acac)", "note": "No temperature can be given in rev-vdW-DF2, r²SCAN+rVV10, optB88-vdW and RPBE. Any metal from the precursor by itself grows at this compound face's rates, though it would soon cover the face, so such growth may be false. As the precursor lands, a ligand already lets go of much of its hold on the metal, so its binding includes that, and its first barriers aren't those of the whole molecule. Whether a search finds such a form is partly chance, and can make similar precursors' binding differ by over 2 eV. The precursor's carbon has no sink in the model's main runs, so any that stays shuts the face, and limits the growth by assumption. A lack of deposition by the precursor alone, or a window's upper end, is therefore no sign that it's stable. In the other limit, if its carbon can also become graphite with no barrier, which may be too easy, the precursor alone still stops up to 650 °C in rev-vdW-DF2. Other residues, or fragments that don't reach bare C, can still shut the face, so that is no sign of stability either. Near or below the simulated amounts of Cu* and O*, DFT's layers rebuild the face or react, so their saturation is unsure, and a real face may go on reacting."}, {"member": "Cu(P(CH3)3)Cp", "note": "With shared crowding, 648 K. As the precursor lands, a ligand already lets go of much of its hold on the metal, so its binding includes that, and its first barriers aren't those of the whole molecule. Whether a search finds such a form is partly chance, and can make similar precursors' binding differ by over 2 eV. The precursor's carbon has no sink in the model's main runs, so any that stays shuts the face, and limits the growth by assumption. A lack of deposition by the precursor alone, or a window's upper end, is therefore no sign that it's stable. In the other limit, if its carbon can also become graphite with no barrier, which may be too easy, the precursor alone first goes on depositing at 350 °C in rev-vdW-DF2. Only bare C atoms and chains become graphite, so any other fragments can jam the face, and delay that by over 100 K. Near or below the simulated amounts of Cu*, DFT's layers rebuild the face or react, so their saturation is unsure, and a real face may go on reacting.", "rev-vdW-DF2": 623.0, "r²SCAN+rVV10": 673.0, "optB88-vdW": 598.0, "RPBE": 648.0}, {"member": "Cu(acac)2", "note": "No temperature can be given in rev-vdW-DF2, r²SCAN+rVV10, optB88-vdW and RPBE. Any metal from the precursor by itself grows at this compound face's rates, though it would soon cover the face, so such growth may be false. As the precursor lands, a ligand already lets go of much of its hold on the metal, so its binding includes that, and its first barriers aren't those of the whole molecule. Whether a search finds such a form is partly chance, and can make similar precursors' binding differ by over 2 eV. The precursor's carbon has no sink in the model's main runs, so any that stays shuts the face, and limits the growth by assumption. A lack of deposition by the precursor alone, or a window's upper end, is therefore no sign that it's stable. In the other limit, if its carbon can also become graphite with no barrier, which may be too easy, the precursor alone still stops up to 650 °C in rev-vdW-DF2. Other residues, or fragments that don't reach bare C, can still shut the face, so that is no sign of stability either. Near or below the simulated amounts of Cu* and O*, DFT's layers rebuild the face or react, so their saturation is unsure, and a real face may go on reacting."}, {"member": "Cu(dmap)2", "note": "No temperature can be given in rev-vdW-DF2, r²SCAN+rVV10, optB88-vdW and RPBE. As the precursor lands, a ligand already lets go of much of its hold on the metal, so its binding includes that, and its first barriers aren't those of the whole molecule. Whether a search finds such a form is partly chance, and can make similar precursors' binding differ by over 2 eV. The precursor's carbon has no sink in the model's main runs, so any that stays shuts the face, and limits the growth by assumption. A lack of deposition by the precursor alone, or a window's upper end, is therefore no sign that it's stable. In the other limit, if its carbon can also become graphite with no barrier, which may be too easy, the precursor alone still stops up to 650 °C in rev-vdW-DF2. Other residues, or fragments that don't reach bare C, can still shut the face, so that is no sign of stability either. Near or below the simulated amounts of Cu*, dmap* and O*, DFT's layers rebuild the face or react, so their saturation is unsure, and a real face may go on reacting."}, {"member": "Cu(hfac)(cod)", "note": "No temperature can be given in rev-vdW-DF2, r²SCAN+rVV10, optB88-vdW and RPBE. As the precursor lands, a ligand already lets go of much of its hold on the metal, so its binding includes that, and its first barriers aren't those of the whole molecule. Whether a search finds such a form is partly chance, and can make similar precursors' binding differ by over 2 eV. The precursor's carbon has no sink in the model's main runs, so any that stays shuts the face, and limits the growth by assumption. A lack of deposition by the precursor alone, or a window's upper end, is therefore no sign that it's stable. In the other limit, if its carbon can also become graphite with no barrier, which may be too easy, the precursor alone still stops up to 650 °C in rev-vdW-DF2. Other residues, or fragments that don't reach bare C, can still shut the face, so that is no sign of stability either. Near or below the simulated amounts of Cu*, C*, F* and O*, DFT's layers rebuild the face or react, so their saturation is unsure, and a real face may go on reacting."}, {"member": "Cu(hfac)(vtms)", "note": "No temperature can be given in rev-vdW-DF2, r²SCAN+rVV10, optB88-vdW and RPBE. As the precursor lands, a ligand already lets go of much of its hold on the metal, so its binding includes that, and its first barriers aren't those of the whole molecule. Whether a search finds such a form is partly chance, and can make similar precursors' binding differ by over 2 eV. The precursor's carbon has no sink in the model's main runs, so any that stays shuts the face, and limits the growth by assumption. A lack of deposition by the precursor alone, or a window's upper end, is therefore no sign that it's stable. In the other limit, if its carbon can also become graphite with no barrier, which may be too easy, the precursor alone still stops up to 650 °C in rev-vdW-DF2. Other residues, or fragments that don't reach bare C, can still shut the face, so that is no sign of stability either. Near or below the simulated amounts of Cu*, F* and O*, DFT's layers rebuild the face or react, so their saturation is unsure, and a real face may go on reacting."}, {"member": "Cu(hfac)2", "note": "No temperature can be given in rev-vdW-DF2, r²SCAN+rVV10, optB88-vdW and RPBE. As the precursor lands, a ligand already lets go of much of its hold on the metal, so its binding includes that, and its first barriers aren't those of the whole molecule. Whether a search finds such a form is partly chance, and can make similar precursors' binding differ by over 2 eV. The precursor's carbon has no sink in the model's main runs, so any that stays shuts the face, and limits the growth by assumption. A lack of deposition by the precursor alone, or a window's upper end, is therefore no sign that it's stable. In the other limit, if its carbon can also become graphite with no barrier, which may be too easy, the precursor alone still stops up to 650 °C in rev-vdW-DF2. Other residues, or fragments that don't reach bare C, can still shut the face, so that is no sign of stability either. Near or below the simulated amounts of Cu*, F* and O*, DFT's layers rebuild the face or react, so their saturation is unsure, and a real face may go on reacting."}, {"member": "[Cu(Me-amd)]2", "note": "With shared crowding, 523 K. Any metal from the precursor by itself grows at this compound face's rates, though it would soon cover the face, so such growth may be false. As the precursor lands, a ligand already lets go of much of its hold on the metal, so its binding includes that, and its first barriers aren't those of the whole molecule. Whether a search finds such a form is partly chance, and can make similar precursors' binding differ by over 2 eV. The precursor's carbon has no sink in the model's main runs, so any that stays shuts the face, and limits the growth by assumption. A lack of deposition by the precursor alone, or a window's upper end, is therefore no sign that it's stable. In the other limit, if its carbon can also become graphite with no barrier, which may be too easy, the precursor alone first goes on depositing at 400 °C in rev-vdW-DF2. Only bare C atoms and chains become graphite, so any other fragments can jam the face, and delay that by over 100 K. Near or below the simulated amounts of Cu*, Me-amd*, C* and N*, DFT's layers rebuild the face or react, so their saturation is unsure, and a real face may go on reacting.", "rev-vdW-DF2": 673.0, "r²SCAN+rVV10": 723.0, "optB88-vdW": 423.0, "RPBE": 523.0}, {"member": "[Cu(iPr-amd)]2", "note": "With shared crowding, 698 K. Any metal from the precursor by itself grows at this compound face's rates, though it would soon cover the face, so such growth may be false. As the precursor lands, a ligand already lets go of much of its hold on the metal, so its binding includes that, and its first barriers aren't those of the whole molecule. Whether a search finds such a form is partly chance, and can make similar precursors' binding differ by over 2 eV. The precursor's carbon has no sink in the model's main runs, so any that stays shuts the face, and limits the growth by assumption. A lack of deposition by the precursor alone, or a window's upper end, is therefore no sign that it's stable. In the other limit, if its carbon can also become graphite with no barrier, which may be too easy, the precursor alone first goes on depositing at 400 °C in rev-vdW-DF2. Only bare C atoms and chains become graphite, so any other fragments can jam the face, and delay that by over 100 K. Near or below the simulated amounts of Cu*, C* and N*, DFT's layers rebuild the face or react, so their saturation is unsure, and a real face may go on reacting.", "rev-vdW-DF2": 673.0, "r²SCAN+rVV10": 498.0, "optB88-vdW": 723.0, "RPBE": 523.0}], "agreement": {"margin": 25.0, "all methods but RPBE": {"on_each_member's_sign": {"agree": 3, "disagree": 0}, "on_each_pair's_order": {"agree": 0, "disagree": 3}}, "all methods": {"on_each_member's_sign": {"agree": 3, "disagree": 0}, "on_each_pair's_order": {"agree": 0, "disagree": 3}}, "r²SCAN+rVV10 against rev-vdW-DF2": {"on_each_member's_sign": {"agree": 3, "disagree": 0}, "on_each_pair's_order": {"agree": 1, "disagree": 1, "too_close_to_tell": 1}, "mean_difference": -25.0, "mean_absolute_difference_as_percent_of_the_mean_size": 14.0, "mean_absolute_difference_in_changes_between_members_as_percent_of_their_mean_size": 450.0}, "optB88-vdW against rev-vdW-DF2": {"on_each_member's_sign": {"agree": 3, "disagree": 0}, "on_each_pair's_order": {"agree": 1, "disagree": 1, "too_close_to_tell": 1}, "mean_difference": -75.0, "mean_absolute_difference_as_percent_of_the_mean_size": 16.5, "mean_absolute_difference_in_changes_between_members_as_percent_of_their_mean_size": 600.0}, "RPBE against rev-vdW-DF2": {"on_each_member's_sign": {"agree": 3, "disagree": 0}, "on_each_pair's_order": {"agree": 0, "disagree": 2, "too_close_to_tell": 1}, "mean_difference": -91.7, "mean_absolute_difference_as_percent_of_the_mean_size": 16.5, "mean_absolute_difference_in_changes_between_members_as_percent_of_their_mean_size": 350.0}}}, {"quantity": "the width of the film's window of self-limited growth up to 400 °C, in K (25 for each temperature in it)", "methods_and_checks": ["Our own mean-field simulations of thermal ALD on one face of the film, every 25 °C from 50 to 650 °C, with rate constants from plane-wave DFT: rev-vdW-DF2's structures and vibrations, and each functional's single points. Doses are 10 Pa of the precursor for 2 s and 100 Pa of each co-reactant for 10 s. optB88-vdW is close kin to rev-vdW-DF2, and RPBE has no dispersion, which can give a molecule a false barrier to landing. The model has only the film's own surface and buries free carbon only where a quantity says so, so it can miss the decomposition that ends a real window. It assumes that by-products never return, so that an uphill cycle can run, that a dose of Si or B limits itself, and that just one layer of a compound film can react in a cycle, and mixes freely. It also assumes that H and a co-reactant's own species don't crowd the precursor's, though in DFT's layers they do. Many windows rest on that, so a note gives rev-vdW-DF2's value with shared crowding where it differs. Each cycle has its own list of steps, whose choice can change a carbon-bearing precursor's growth hundreds of times, and decide whether there is any. A full layer can jam, since a step's products need their whole size in it, which can give a false lack of growth. Growth can be very sensitive to those sizes: making one residue 7% smaller cut one cycle's a hundredfold, and giving fragments that differ only in H their own sizes, in place of one, moved some onsets by over 200 K, in several functionals alike. Growth counts as the film's where it's near its composition, the precursor doesn't go on depositing with its residues, and no one foreign solid stays favoured, with over one atom a nm² of its foreign elements on the face, through all the doses (in unlimited growth, the precursor's) of the last cycle, or of most of the last ones where they swing. One usually is after some dose, so a real film may be impure. Growth doesn't count as self-limited where a longer dose of the precursor, or of a co-reactant with Al or Zn, was found to raise the deposit steeply, to several layers. All four functionals put every checked deposition from a halide, a carbonyl or RuO4 too far uphill, by about half of its enthalpy's mean size, so a lack of growth, or etching, may be false even where they agree. This model missed our pass mark against published processes (70% of each outcome right, and temperatures within 50 K, better than guessing their median and 75% in order). So did an earlier version, whose cases guided its changes. It ran at its own doses, on flat faces, and is fitted to no case, but wasn't built blind to any. Growth counted, self-limited or not, at any temperature that the paper tried, unless one foreign solid stayed favoured. The figures are rev-vdW-DF2's. Its new cases are too few for a pass. Of 6 processes that grew the metal, it grew it in 3, but all of those are just old cases with one more dose. In 6 that grew an oxide or a nitride, it grew no metal, but nothing else either. For 7 precursors, its temperatures of decomposition were a mean 219 K from the published ones (42% of the absolute temperature; +162 K with its sign), or 120 K (23%; +40 K) if their carbon can become graphite, against 85 K for guessing their median. Many of the published ones are only upper bounds, and one is disputed. On the old cases, which are no test of the changes, it grew the metal in 19 of the 24 that did (RPBE in 4, and rev-vdW-DF2 in 2 if every adsorbate crowds every other), and wrongly in 3 of the 11 that didn't. It was off by 78 K (16%; +58 K) in 18 lowest reported temperatures of growth, against 47 K for guessing, and by 267 K (50%; +255 K) in 8 of decomposition, or 126 K (24%; +37 K) with graphite, against 86 K. Temperatures outside 50 to 650 °C count as those ends, and without graphite 9 of the 15 precursors didn't decompose below 650 °C. Most of the processes that grew the metal burn the ligands of Ru, Rh or Ir, and none confirms the model's growth from a chloride, or of a silicide or an aluminide. The model also missed our pass mark on published processes for Co, Cu, Ni, Pt, W and four nitrides, with no silicide or aluminide among them. They were listed beforehand, but the model was then changed after runs on closely related cycles, and a few weren't calculated. In rev-vdW-DF2 it grew the metal in 13 of 15 that did (7 if every adsorbate crowds every other, and 4 in RPBE), though two of those were only a Cu precursor's own decomposition. The count stayed at 13 until more of nitrogen's steps were added, which made it 14, but that came after these results had been seen, so the gain is no test. It grew the metal in just 2 of 12 more that had been set aside as poorer tests. It grew a conducting nitride in 2 of 10 that did, and only from 450 °C. Of 28 that gave an oxide, another nitride or nothing, it wrongly grew the conductor in 11 (4 with that crowding), and nothing in 14. With O₂ or O₃ as the only co-reactant, all 12 processes of Co, Cu, Ni and W really gave oxides, but it gave the metal in 7. It was off by a mean 122 K (23% of the absolute temperature; +89 K with its sign) in 11 lowest reported temperatures of growth, most of all on the nitrides, against 79 K for guessing their median. In 11 temperatures of decomposition, many only bounds and none on Cu or Ni, it was off by 264 K (51%; +264 K), or 135 K (26%; +84 K) with graphite, against 66 K. Those figures count as 650 °C the 2 that didn't grow below that, and the 7 that didn't decompose (1 with graphite)."], "members": [{"member": "Cu(P(CH3)3)(acac)", "note": "Any metal from the precursor by itself grows at this compound face's rates, though it would soon cover the face, so such growth may be false. As the precursor lands, a ligand already lets go of much of its hold on the metal, so its binding includes that, and its first barriers aren't those of the whole molecule. Whether a search finds such a form is partly chance, and can make similar precursors' binding differ by over 2 eV. The precursor's carbon has no sink in the model's main runs, so any that stays shuts the face, and limits the growth by assumption. A lack of deposition by the precursor alone, or a window's upper end, is therefore no sign that it's stable. In the other limit, if its carbon can also become graphite with no barrier, which may be too easy, the precursor alone still stops up to 650 °C in rev-vdW-DF2. Other residues, or fragments that don't reach bare C, can still shut the face, so that is no sign of stability either. At 225 °C in r²SCAN+rVV10 the cycles don't settle, but swing, and their mean is given. Such swings need the model's uniform layer, and may not be real. Near or below the simulated amounts of Cu* and O*, DFT's layers rebuild the face or react, so their saturation is unsure, and a real face may go on reacting.", "rev-vdW-DF2": 0.0, "r²SCAN+rVV10": 0.0, "optB88-vdW": 0.0, "RPBE": 0.0}, {"member": "Cu(P(CH3)3)Cp", "note": "As the precursor lands, a ligand already lets go of much of its hold on the metal, so its binding includes that, and its first barriers aren't those of the whole molecule. Whether a search finds such a form is partly chance, and can make similar precursors' binding differ by over 2 eV. The precursor's carbon has no sink in the model's main runs, so any that stays shuts the face, and limits the growth by assumption. A lack of deposition by the precursor alone, or a window's upper end, is therefore no sign that it's stable. In the other limit, if its carbon can also become graphite with no barrier, which may be too easy, the precursor alone first goes on depositing at 350 °C in rev-vdW-DF2. Only bare C atoms and chains become graphite, so any other fragments can jam the face, and delay that by over 100 K. Growth counts as self-limited at 400 to 650 °C in rev-vdW-DF2, though it's unlimited at a lower temperature. Only thresholds tell the two apart, so it may still rise in step with the dose. At 50 °C in rev-vdW-DF2; 375 °C in r²SCAN+rVV10; 350 °C in optB88-vdW; 125 and 275 °C in RPBE the cycles don't settle, but swing, and their mean is given. Such swings need the model's uniform layer, and may not be real. In rev-vdW-DF2 at 200 and 275 to 400 °C a dose converts or removes nearly all of the main solid in the one layer within reach, so with a deeper reach it might go on. Near or below the simulated amounts of Cu* and Cl*, DFT's layers rebuild the face or react, so their saturation is unsure, and a real face may go on reacting.", "rev-vdW-DF2": 0.0, "r²SCAN+rVV10": 0.0, "optB88-vdW": 0.0, "RPBE": 0.0}, {"member": "Cu(acac)2", "note": "Any metal from the precursor by itself grows at this compound face's rates, though it would soon cover the face, so such growth may be false. As the precursor lands, a ligand already lets go of much of its hold on the metal, so its binding includes that, and its first barriers aren't those of the whole molecule. Whether a search finds such a form is partly chance, and can make similar precursors' binding differ by over 2 eV. The precursor's carbon has no sink in the model's main runs, so any that stays shuts the face, and limits the growth by assumption. A lack of deposition by the precursor alone, or a window's upper end, is therefore no sign that it's stable. In the other limit, if its carbon can also become graphite with no barrier, which may be too easy, the precursor alone still stops up to 650 °C in rev-vdW-DF2. Other residues, or fragments that don't reach bare C, can still shut the face, so that is no sign of stability either. Growth counts as self-limited at 650 °C in optB88-vdW; 325 °C in RPBE, but may not be saturated, since at up to 100 K less the deposit rises steeply with a longer dose. At 225 °C in r²SCAN+rVV10; 375 °C in RPBE the cycles don't settle, but swing, and their mean is given. Such swings need the model's uniform layer, and may not be real. Near or below the simulated amounts of Cu* and O*, DFT's layers rebuild the face or react, so their saturation is unsure, and a real face may go on reacting.", "rev-vdW-DF2": 0.0, "r²SCAN+rVV10": 0.0, "optB88-vdW": 0.0, "RPBE": 0.0}, {"member": "Cu(dmap)2", "note": "As the precursor lands, a ligand already lets go of much of its hold on the metal, so its binding includes that, and its first barriers aren't those of the whole molecule. Whether a search finds such a form is partly chance, and can make similar precursors' binding differ by over 2 eV. The precursor's carbon has no sink in the model's main runs, so any that stays shuts the face, and limits the growth by assumption. A lack of deposition by the precursor alone, or a window's upper end, is therefore no sign that it's stable. In the other limit, if its carbon can also become graphite with no barrier, which may be too easy, the precursor alone still stops up to 650 °C in rev-vdW-DF2. Other residues, or fragments that don't reach bare C, can still shut the face, so that is no sign of stability either. Growth counts as self-limited at 425 to 500 °C in rev-vdW-DF2, but may not be saturated, since at up to 100 K less the deposit rises steeply with a longer dose. In rev-vdW-DF2 at 325 °C a dose converts or removes nearly all of the main solid in the one layer within reach, so with a deeper reach it might go on. Near or below the simulated amounts of Cu*, dmap*, Cl* and O*, DFT's layers rebuild the face or react, so their saturation is unsure, and a real face may go on reacting.", "rev-vdW-DF2": 0.0, "r²SCAN+rVV10": 0.0, "optB88-vdW": 0.0, "RPBE": 0.0}, {"member": "Cu(hfac)(cod)", "note": "As the precursor lands, a ligand already lets go of much of its hold on the metal, so its binding includes that, and its first barriers aren't those of the whole molecule. Whether a search finds such a form is partly chance, and can make similar precursors' binding differ by over 2 eV. The precursor's carbon has no sink in the model's main runs, so any that stays shuts the face, and limits the growth by assumption. A lack of deposition by the precursor alone, or a window's upper end, is therefore no sign that it's stable. In the other limit, if its carbon can also become graphite with no barrier, which may be too easy, the precursor alone still stops up to 650 °C in rev-vdW-DF2. Other residues, or fragments that don't reach bare C, can still shut the face, so that is no sign of stability either. No calculated solid limits how fast AlHCl2 can leave, so that volatility is assumed. Near or below the simulated amounts of Cu*, C*, F* and O*, DFT's layers rebuild the face or react, so their saturation is unsure, and a real face may go on reacting.", "rev-vdW-DF2": 0.0, "r²SCAN+rVV10": 0.0, "optB88-vdW": 0.0, "RPBE": 0.0}, {"member": "Cu(hfac)(vtms)", "note": "As the precursor lands, a ligand already lets go of much of its hold on the metal, so its binding includes that, and its first barriers aren't those of the whole molecule. Whether a search finds such a form is partly chance, and can make similar precursors' binding differ by over 2 eV. The precursor's carbon has no sink in the model's main runs, so any that stays shuts the face, and limits the growth by assumption. A lack of deposition by the precursor alone, or a window's upper end, is therefore no sign that it's stable. In the other limit, if its carbon can also become graphite with no barrier, which may be too easy, the precursor alone still stops up to 650 °C in rev-vdW-DF2. Other residues, or fragments that don't reach bare C, can still shut the face, so that is no sign of stability either. No calculated solid limits how fast AlHCl2 can leave, so that volatility is assumed. Near or below the simulated amounts of Cu*, F* and O*, DFT's layers rebuild the face or react, so their saturation is unsure, and a real face may go on reacting.", "rev-vdW-DF2": 0.0, "r²SCAN+rVV10": 0.0, "optB88-vdW": 0.0, "RPBE": 0.0}, {"member": "Cu(hfac)2", "note": "As the precursor lands, a ligand already lets go of much of its hold on the metal, so its binding includes that, and its first barriers aren't those of the whole molecule. Whether a search finds such a form is partly chance, and can make similar precursors' binding differ by over 2 eV. The precursor's carbon has no sink in the model's main runs, so any that stays shuts the face, and limits the growth by assumption. A lack of deposition by the precursor alone, or a window's upper end, is therefore no sign that it's stable. In the other limit, if its carbon can also become graphite with no barrier, which may be too easy, the precursor alone still stops up to 650 °C in rev-vdW-DF2. Other residues, or fragments that don't reach bare C, can still shut the face, so that is no sign of stability either. No calculated solid limits how fast AlHCl2 can leave, so that volatility is assumed. Near or below the simulated amounts of Cu*, F* and O*, DFT's layers rebuild the face or react, so their saturation is unsure, and a real face may go on reacting.", "rev-vdW-DF2": 0.0, "r²SCAN+rVV10": 0.0, "optB88-vdW": 0.0, "RPBE": 0.0}, {"member": "[Cu(Me-amd)]2", "note": "Any metal from the precursor by itself grows at this compound face's rates, though it would soon cover the face, so such growth may be false. As the precursor lands, a ligand already lets go of much of its hold on the metal, so its binding includes that, and its first barriers aren't those of the whole molecule. Whether a search finds such a form is partly chance, and can make similar precursors' binding differ by over 2 eV. The precursor's carbon has no sink in the model's main runs, so any that stays shuts the face, and limits the growth by assumption. A lack of deposition by the precursor alone, or a window's upper end, is therefore no sign that it's stable. In the other limit, if its carbon can also become graphite with no barrier, which may be too easy, the precursor alone first goes on depositing at 400 °C in rev-vdW-DF2. Only bare C atoms and chains become graphite, so any other fragments can jam the face, and delay that by over 100 K. Growth counts as self-limited at 275 to 325 °C in optB88-vdW; 300 to 350 °C in RPBE, though it's unlimited at a lower temperature. Only thresholds tell the two apart, so it may still rise in step with the dose. At 275 °C in rev-vdW-DF2; 275 to 350 °C in r²SCAN+rVV10; 275 to 300 °C in optB88-vdW; 150 °C in RPBE the cycles don't settle, but swing, and their mean is given. Such swings need the model's uniform layer, and may not be real. In rev-vdW-DF2 at 325 to 400 °C a dose converts or removes nearly all of the main solid in the one layer within reach, so with a deeper reach it might go on. Near or below the simulated amounts of Cu*, Me-amd*, C*, Cl* and N*, DFT's layers rebuild the face or react, so their saturation is unsure, and a real face may go on reacting.", "rev-vdW-DF2": 0.0, "r²SCAN+rVV10": 0.0, "optB88-vdW": 0.0, "RPBE": 0.0}, {"member": "[Cu(iPr-amd)]2", "note": "Any metal from the precursor by itself grows at this compound face's rates, though it would soon cover the face, so such growth may be false. As the precursor lands, a ligand already lets go of much of its hold on the metal, so its binding includes that, and its first barriers aren't those of the whole molecule. Whether a search finds such a form is partly chance, and can make similar precursors' binding differ by over 2 eV. The precursor's carbon has no sink in the model's main runs, so any that stays shuts the face, and limits the growth by assumption. A lack of deposition by the precursor alone, or a window's upper end, is therefore no sign that it's stable. In the other limit, if its carbon can also become graphite with no barrier, which may be too easy, the precursor alone first goes on depositing at 400 °C in rev-vdW-DF2. Only bare C atoms and chains become graphite, so any other fragments can jam the face, and delay that by over 100 K. Growth counts as self-limited at 275 to 325 °C in RPBE, though it's unlimited at a lower temperature. Only thresholds tell the two apart, so it may still rise in step with the dose. At 100 and 400 °C in rev-vdW-DF2; 200 °C in r²SCAN+rVV10; 400 °C in optB88-vdW the cycles don't settle, but swing, and their mean is given. Such swings need the model's uniform layer, and may not be real. In rev-vdW-DF2 at 300 and 350 to 400 °C a dose converts or removes nearly all of the main solid in the one layer within reach, so with a deeper reach it might go on. Near or below the simulated amounts of Cu*, C*, Cl* and N*, DFT's layers rebuild the face or react, so their saturation is unsure, and a real face may go on reacting.", "rev-vdW-DF2": 0.0, "r²SCAN+rVV10": 0.0, "optB88-vdW": 0.0, "RPBE": 0.0}, {"member": "[CuCl]3", "note": "For this halide the functionals may err downhill. rev-vdW-DF2's enthalpy of 1/4 [CuCl]4(g) → Cu(s) + 1/2 Cl2(g) at 25 °C is 0.72 eV, 28% under ωB97M-V's 1.00 (which uses the metal's measured sublimation), and optB88-vdW's is near it. So their growth, above all by the precursor alone, may be false or begin too cold. Any metal from the precursor by itself grows at this compound face's rates, though it would soon cover the face, so such growth may be false. In rev-vdW-DF2 CuCl's dose is over 10,000 times its vapour pressure at 50 °C, so it would probably just condense there. The model doesn't let it, so any growth there may be false. Growth counts as self-limited at 400 to 650 °C in RPBE, though it's unlimited at a lower temperature. Only thresholds tell the two apart, so it may still rise in step with the dose. At 250 °C in r²SCAN+rVV10 the cycles don't settle, but swing, and their mean is given. Such swings need the model's uniform layer, and may not be real. In rev-vdW-DF2 at 225 to 400 °C a dose converts or removes nearly all of the main solid in the one layer within reach, so with a deeper reach it might go on. Near or below the simulated amounts of Cu* and Cl*, DFT's layers rebuild the face or react, so their saturation is unsure, and a real face may go on reacting.", "rev-vdW-DF2": 0.0, "r²SCAN+rVV10": 0.0, "optB88-vdW": 0.0, "RPBE": 0.0}, {"member": "[CuI]3", "note": "For this halide the functionals may err downhill. rev-vdW-DF2's enthalpy of 1/4 [CuI]4(g) → Cu(s) + 1/2 I2(g) at 25 °C is 0.16 eV, 62% under ωB97M-V's 0.42 (which uses the metal's measured sublimation), and optB88-vdW's is near it. So their growth, above all by the precursor alone, may be false or begin too cold. Any metal from the precursor by itself grows at this compound face's rates, though it would soon cover the face, so such growth may be false. In rev-vdW-DF2 CuI's dose is over 10,000 times its vapour pressure at 50 to 175 °C, so it would probably just condense there. The model doesn't let it, so any growth there may be false. Growth counts as self-limited at 275 to 325 °C in RPBE, though it's unlimited at a lower temperature. Only thresholds tell the two apart, so it may still rise in step with the dose. Near or below the simulated amounts of Cu*, Cl* and I*, DFT's layers rebuild the face or react, so their saturation is unsure, and a real face may go on reacting.", "rev-vdW-DF2": 0.0, "r²SCAN+rVV10": 0.0, "optB88-vdW": 0.0, "RPBE": 0.0}], "agreement": {"margin": 25.0, "all methods but RPBE": {"on_each_member's_sign": {"agree": 0, "disagree": 0, "too_close_to_tell": 11}, "on_each_pair's_order": {"agree": 0, "disagree": 0, "too_close_to_tell": 55}}, "all methods": {"on_each_member's_sign": {"agree": 0, "disagree": 0, "too_close_to_tell": 11}, "on_each_pair's_order": {"agree": 0, "disagree": 0, "too_close_to_tell": 55}}, "r²SCAN+rVV10 against rev-vdW-DF2": {"on_each_member's_sign": {"agree": 0, "disagree": 0, "too_close_to_tell": 11}, "on_each_pair's_order": {"agree": 0, "disagree": 0, "too_close_to_tell": 55}, "mean_difference": 0.0, "mean_absolute_difference_as_percent_of_the_mean_size": null, "mean_absolute_difference_in_changes_between_members_as_percent_of_their_mean_size": null}, "optB88-vdW against rev-vdW-DF2": {"on_each_member's_sign": {"agree": 0, "disagree": 0, "too_close_to_tell": 11}, "on_each_pair's_order": {"agree": 0, "disagree": 0, "too_close_to_tell": 55}, "mean_difference": 0.0, "mean_absolute_difference_as_percent_of_the_mean_size": null, "mean_absolute_difference_in_changes_between_members_as_percent_of_their_mean_size": null}, "RPBE against rev-vdW-DF2": {"on_each_member's_sign": {"agree": 0, "disagree": 0, "too_close_to_tell": 11}, "on_each_pair's_order": {"agree": 0, "disagree": 0, "too_close_to_tell": 55}, "mean_difference": 0.0, "mean_absolute_difference_as_percent_of_the_mean_size": null, "mean_absolute_difference_in_changes_between_members_as_percent_of_their_mean_size": null}}}]}